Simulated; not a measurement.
{"reaction": "HfCpCl3 + Si(OH)(OSiH3)3 → Hf(OSi(OSiH3)3)CpCl2 + HCl", "site": "Si(OH)(OSiH3)3 stands for a lone silanol. The surface is silica.", "what": "Exchange. It breaks Hf–Cl and H–O, and makes Hf–O and H–Cl.", "abbreviations": {"Cp": "cyclopentadienyl, C5H5"}, "about": "In area-selective deposition, unwanted growth often starts at a few sites or flaws of the surface that should stay bare. This is one first reaction at such a site, of a precursor, a fragment of one, an inhibitor, a co-reactant or a by-product. The second reactant is a small molecule that stands for one site of a surface, and its other groups only cap the bonds that would go on into the solid. It's free in the gas, so it lacks the solid's stiffness, crowding and neighbouring sites, and a cap that bends round and binds can set a value or a trend. Each molecule is taken as a monomer, though some dimerise, as many of Al's do. The entropies and rates are those of two free molecules, so they don't give a chance of sticking to a surface. The reaction was listed by rule, so the same pair may react faster in another way, and its molecules may never have been made. A complex may be held by a cap, and needn't be the lowest. Formulas show which atoms were joined at the start, and no multiple bonds.", "method": {"program": "PySCF 2.15.1, in Gaussian basis sets with density fitting. Elements beyond Kr have scalar-relativistic core potentials, and lighter ones no relativity.", "search": "The learned potential OrbMol-v2 searched each molecule's shapes, conformers and spins. It sought the path from random guesses with the bonds half made, and by drawing the free molecules together, and followed each saddle down on both sides. Isomers of one complex are taken to interconvert freely.", "structures": "The lowest few forms of each molecule and the lowest path's saddles were relaxed in ωB97X-D3(BJ), in def2-TZVP with def2-SVP on C and H. So were that path's intermediates, and the reactants' complex and the deepest one where the potential binds them by over 34 kJ/mol, in one whole spin. That functional also gave the harmonic vibrations (by finite differences), the dipoles, the Mayer bond orders and the Hirshfeld charges, whose free atoms are spherical, spin-restricted Hartree–Fock ones.", "energies": "Single points on those structures in def2-TZVPD, with no counterpoise correction. ωB97M-V is the main method, and each molecule has the spin that is lowest in it. Open shells are unrestricted, and so is a singlet saddle, pair's complex or molecule with a partly filled d shell, where ωB97X-D3(BJ) finds that lower. Those states were tested for stability only in that functional, from which the others start. The d⁰ molecules of Cr, Ru and Os were tested too, unless a doubt says otherwise, but are taken as open shells only where all four functionals prefer that by 8 kJ/mol or more, since exact exchange favours it. Other singlet molecules are restricted and untested. r²SCAN has no exact exchange, and usually puts barriers too low. Spin–orbit coupling is left out, but for the levels of free O, OH and halogen atoms, which are from separate first-order PBE0 runs in our DFT code.", "thermal_terms": "Ideal gases at 1 bar, of rigid rotors with unscaled harmonic vibrations, each in one conformer. The entropy of modes under about 100 cm⁻¹ is damped by Grimme's formula. All the methods share these terms.", "rates": "Transition-state theory from the free reactants over each saddle, with Eckart's tunnelling. That is in series with their meeting, as hard spheres 5 Å across, and with the products' parting, by detailed balance with such a meeting (or for a single product, with its falling apart at kT/h). They're forward rates, in the limit of high pressure, with any complex in a steady state. An error of 10 kJ/mol changes one eightfold at 300 °C. The shared entropies' error can be tenfold too, and isn't in the spread."}, "known_errors": ["Against measurements on small molecules, ωB97M-V missed three of our five marks. Its reaction enthalpies are off by 7 kJ/mol on average (8%) in 27 cases with no transition metal, which passed, and by 20 (24%) in 14 with one, which missed. Its 16 rates of abstraction are off threefold on average, which passed. Its 12 other rates are off twentyfold, and their changes between like cases by 106%, which missed. The worst are its only two of transition metals: Ti(NMe2)4 with NH3 is ten million times too slow, for no known reason, and Fe(CO)4 with H2, which changes spin, 20,000 times too fast. Its 20 activation energies are off by 7 kJ/mol (42%), which missed. In that order CCSD(T), which lacks that Ti case, is off by 6%, 16%, elevenfold, eightfold and 21%. Four more cases have no calculated rate. Nearly all the rates are of silanes and germanes, and none is of Mo, W, Ru, Rh or Ir, nor of an exchange between centres, a silylation, an addition to an oxo or a transfer of O.", "In 47 random cases with a rate, most of them small, a separate search from other random starts gave one over ten times higher in 1 (2%), by 300,000 times, and over ten times lower in 2.", "DFT refines only the potential's lowest saddle for a stage, unless that fails. ", "No site's model was checked against a measurement on a surface. So a small difference between two sites may be chance."], "molecules": {"HfCpCl3": {"spin": "singlet", "reacting_bonds": ["Hf–Cl 2.35 Å, order 1.10"], "charges_e": ["Hf +0.56"], "dipole_D": 4.32, "symmetry_number": 1}, "Si(OH)(OSiH3)3": {"spin": "singlet", "reacting_bonds": ["H–O 0.96 Å, order 0.93"], "dipole_D": 0.85, "symmetry_number": 1}, "Hf(OSi(OSiH3)3)CpCl2": {"spin": "singlet", "reacting_bonds": ["Hf–O 1.94 Å, order 0.99"], "charges_e": ["Hf +0.64"], "dipole_D": 3.21, "symmetry_number": 1}, "HCl": {"spin": "singlet", "reacting_bonds": ["H–Cl 1.28 Å, order 0.99"], "dipole_D": 1.26, "symmetry_number": 1}}, "reaction_enthalpy_at_298_K_kJ_mol": {"ωB97M-V": -11.8, "PW6B95-D3(BJ)": -12.5, "PBE0-D3(BJ)": -7.0, "r²SCAN-D4": -6.0, "range": "6.5 kJ/mol, 70% of their mean size", "signs": "agree"}, "of_which_zero_point_kJ_mol": -9.4, "reaction_entropy_at_298_K_J_mol_K": -62.7, "ωB97M-V_reaction_free_energy_at_1_bar_kJ_mol": {"100 °C": 12.3, "200 °C": 19.6, "300 °C": 26.9, "400 °C": 34.3}, "paths": [{"whole_spin": "singlet", "tries": 224, "path": "The lowest found. A lower one may exist.", "stages": [{"saddle_between": "the reactants' complex and the products' complex, by descents on the potential, whose saddle is like this one", "imaginary_mode_cm-1": "294i", "enthalpy_over_the_free_reactants_at_298_K_kJ_mol": {"ωB97M-V": -12.6, "PW6B95-D3(BJ)": -16.1, "PBE0-D3(BJ)": -11.8, "r²SCAN-D4": -11.7, "range": "4.4 kJ/mol, 34% of their mean size", "signs": "agree"}, "of_which_zero_point_kJ_mol": -5.9, "entropy_at_298_K_J_mol_K": -234.8, "parting": ["Hf–Cl 2.84 Å, order 0.43", "H–O 1.43 Å, order 0.17"], "forming": ["Hf–O 2.05 Å, order 0.72", "H–Cl 1.40 Å, order 0.72"], "charge_on_the_first_reactants_atoms_e": 0.17, "structure_Å": "Hf 0.00 0.00 0.00; C -2.06 -1.20 -0.65; H -2.17 -2.23 -0.29; C -2.47 -0.03 0.04; H -2.96 0.00 1.02; C -2.11 1.09 -0.74; H -2.26 2.13 -0.47; C -1.46 0.62 -1.91; H -1.03 1.23 -2.69; C -1.43 -0.80 -1.85; H -0.96 -1.46 -2.58; Cl -0.47 -1.56 2.32; Cl 0.21 1.73 1.60; Cl 1.68 0.83 -1.48; O 1.00 -1.79 0.08; H 0.39 -2.06 1.34; Si 2.11 -2.57 -0.83; O 3.58 -1.94 -0.58; Si 4.28 -0.71 0.26; H 4.80 0.31 -0.68; H 5.40 -1.29 1.04; H 3.29 -0.11 1.19; O 1.69 -2.48 -2.38; Si 2.17 -1.75 -3.77; H 3.40 -0.95 -3.56; H 1.07 -0.87 -4.25; H 2.42 -2.80 -4.79; O 2.12 -4.12 -0.36; Si 3.28 -5.13 0.24; H 4.35 -5.34 -0.77; H 3.88 -4.53 1.46; H 2.64 -6.42 0.57"}], "lowest_complexes_found": [{"what": "the reactants' complex", "enthalpy_over_the_free_reactants_at_298_K_kJ_mol": {"ωB97M-V": -65.3, "PW6B95-D3(BJ)": -68.0, "PBE0-D3(BJ)": -58.1, "r²SCAN-D4": -53.5, "range": "14.5 kJ/mol, 24% of their mean size", "signs": "agree"}, "entropy_at_298_K_J_mol_K": -232.9, "parting": ["Hf–Cl 2.44 Å, order 0.90", "H–O 0.97 Å, order 0.86"], "forming": ["Hf–O 2.30 Å, order 0.37", "H–Cl 2.33 Å, order 0.07"], "charge_on_the_first_reactants_atoms_e": -0.06}]}], "rates": {"°C": [100, 200, 300, 400], "log10_rate_constant_cm3_per_molecule_and_s": {"ωB97M-V": [-16.9, -17.1, -17.2, -17.3], "PW6B95-D3(BJ)": [-16.4, -16.8, -16.9, -17.0], "PBE0-D3(BJ)": [-17.1, -17.2, -17.3, -17.3], "r²SCAN-D4": [-17.1, -17.2, -17.3, -17.3], "range": [0.7, 0.4, 0.4, 0.3]}, "ωB97M-V_log10_chance_per_collision": [-7.2, -7.5, -7.6, -7.7], "ωB97M-V_limited_at_300_°C_by": "a saddle", "ωB97M-V_tunnelling_factor_at_the_highest_saddle": [1.0, 1.0, 1.0, 1.0]}, "doubts": ["Some of these results are doubtful; see the notes after them."], "notes_on_the_results": {"doubts": ["Its highest saddle lies below the free reactants in electronic energy, where transition-state theory overstates the rate. No barrier was sought on the way into the complex before it."]}, "run_times": ["search over shapes, conformers and spins, with the learned potential OrbMol-v2, 3 runs (2 to 18 atoms): 10 to 70 s each on 4 vCPUs (AMD EPYC).", "ωB97X-D3(BJ) relaxations and vibrations, and single points in four functionals, in PySCF (14 atoms): 1,043 s on 8 vCPUs (AMD EPYC).", "ωB97X-D3(BJ) relaxations and vibrations, and single points in four functionals, in PySCF (18 atoms): 841 s on 16 vCPUs (AMD EPYC).", "search over shapes, conformers and spins, with the learned potential OrbMol-v2 (30 atoms): 240 s on 16 vCPUs (AMD EPYC).", "ωB97X-D3(BJ) relaxations and vibrations, and single points in four functionals, in PySCF (30 atoms): 5,739 s on 32 vCPUs (AMD EPYC).", "ωB97X-D3(BJ) relaxations and vibrations, and single points in four functionals, in PySCF (2 atoms): 8 s on 4 vCPUs (AMD EPYC).", "search for a reaction's path, with the learned potential OrbMol-v2, 2 runs (32 atoms): 761 to 1,455 s each on 16 vCPUs (AMD EPYC, Intel Xeon).", "ωB97X-D3(BJ) saddle search and vibrations, and single points in four functionals, in PySCF (32 atoms): 8,644 s on 32 vCPUs (Intel Xeon).", "ωB97X-D3(BJ) relaxation of a complex, its vibrations, and single points in four functionals, in PySCF (32 atoms): 14,179 s on 32 vCPUs (Intel Xeon)."]}